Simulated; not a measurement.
{"film": "amorphous In–Ga–Zn oxide (In:Ga:Zn = 2:1:2)", "defect": "one F in place of an O", "series": "F atoms in place of O in amorphous In–Ga–Zn oxide (In:Ga:Zn = 2:1:2), from site to site", "method": "Plane-wave PAW DFT in our DFT code, at the one k-point (¼, ¼, ¼) and at the film's own fixed lattice. r²SCAN found the structures, with the middle of a smooth cutoff at 330 eV in the searches and then at 540 eV. HSE06, DD-PBE0 and HISS are single points at those structures, at 510 eV. DD-PBE0 has 1/ε∞ = 0.265 of exact exchange, by the film's calculated ε∞, and HISS is a double range-separated hybrid. An even number of electrons was relaxed without spin, and then tested for a lower magnetic state in r²SCAN, but not in the hybrids. \"HSE06, relaxed\" is no single point, but has each structure converged again in HSE06. At each charge DFT relaxed starting structures about the site. Where a first round of those gave a form of the wanted sort, with an even number of electrons, a learned potential proposed more. The lowest form of that sort was taken, which needn't be the lowest in the cell. Where hops were searched, it then settled, step by step, into any lower minimum that it reaches with its charge kept, either over less than 0.2 eV or, if that minimum is no hop away, by a way no higher than its lowest hop. The film wasn't annealed about it. At +1 it's the ion F⁻ at the chosen O's site, or within 2.5 Å of it. At −1, r²SCAN searched for a form that traps two further electrons on metals, of which one lies within 4.2 Å of that site or of the ion. Where there is none, or the level (+1/−1) lies over the conduction edge, it's a shallow donor as far as this search shows, and any such trap is at most metastable. Its starts had the ion at or beside its site, so that form and level are for an ion that has had no time to diffuse away. Parting into a neutral vacancy and a distant ion is often lower, and is estimated apart, where both were calculated. That adds the vacancy's formation energy to that of the added ion that is its cell's lowest in r²SCAN, with no interaction or barrier. Charge 0 wasn't searched, since all three traps of one electron that we tested gave it to the band in a larger cell. A hop moves the defect by over 1.5 Å, or changes which anions are bonded to each other. It keeps its charge all the way, and in r²SCAN has a barrier back of at least 0.15 eV. Ways on which the charge leaves for a band weren't aimed at, and don't count. A move of under 2.5 Å counts only if the ion both loses a metal and gains one. Changing places with an O was hardly searched. A hop may only cross the void that it's in, and leaving that can take several times as much, so the lowest doesn't show how mobile it is. Its hops were aimed at places between the film's atoms. Most leave its own site vacant, though an O may move in. Those by way of a second vacancy, which may be far lower, weren't searched. A hop's barrier is r²SCAN's highest saddle over the start, with no zero-point energy or correction for images. Where it has several, those within 0.1 eV of that one were tested too, and some lower ones, as where its prefactor is large. Its rate adds the waiting time over any of them that lengthens the wait by a quarter or more in some method. An untested one may still be the slowest. A rate is along that one way, and counts no time in any minimum but the start. A hop's end may fall further. A single hop may be undone, so these aren't the activation energies of diffusion. Climbing-image nudged elastic bands (NEBs) ran towards the likeliest neighbouring minima. A saddle was sought at each hump, and any that converged was relaxed down both sides, until saddles, or NEBs with no hump, joined the two ends, or a few rounds had run. The lowest hops found are given, with each sort of end in turn. Rates are from harmonic transition-state theory with quantum modes and no thermal expansion, times Skodje and Truhlar's tunnelling factor for a parabolic barrier. A prefactor is one saddle's rate divided by exp(−barrier/kT), so it includes the zero-point energy, which the barrier leaves out. Every method's rate has r²SCAN's prefactor, in which any other mode within 15 cm⁻¹ of zero counts as 15. The modes are the whole cell's, at the lower cutoff. Structures and charges are r²SCAN's. A way that was still unjoined after a few rounds of NEBs was dropped, unless those put it under every joined hop, in which case more were run. In, Ga and Zn count as bonded to O, F or N within 2.65, 2.35 and 2.5 Å, and to Cl within 0.35 more. Two anions are bonded within 2.1 Å, or 2.3 with Cl. A metal's count of O leaves out an added O₂. Its bond to O is broken or made if it passes that length by 0.15 Å on both sides.", "film's_making": "The film is modelled by 7 cubic, periodic and stoichiometric cells of 161 atoms, with no surface and no hydrogen of their own. A learned potential cooled each from a melt, at 10 K/ps from 1,900 to 700 K, at no pressure. 1 more of this film's cells was dropped for beginning to crystallise. r²SCAN relaxed the cells to zero pressure, though a cube keeps a shear stress of about 1 GPa, and aged them: it put a vacancy (neutral, and +2) or a proton at each O, or a hydride beside each metal atom, relaxed, undid that and relaxed again, and kept any form that was over 0.04 eV lower with no O–O or metal–metal bond. A wider search can still find lower ones. A sputtered or ALD film isn't made so, and its structure may differ.", "known_errors": "At 14 sites of seven such defects in two compositions, r²SCAN's search was repeated with about twice the starts and paths. Two, of F and Cl in an O's place, found lower starts and hadn't ended. Of the others' 14 lowest barriers, eight stayed within 0.05 eV, and six fell, by 3 to 23%, so a lower hop is often missed. Converged again in cells four times as large, in r²SCAN at the lower cutoff, 13 barriers moved by 0.06 eV (root mean square; 4% of their mean), and one of them by about 20%. Another, which moves 26 atoms, didn't converge there. At the same structures, 94 r²SCAN barriers, none of them O₂'s, differed in VASP by 0.05 eV (root mean square; 4% of their mean), and the oxide ion's by 9%. Against the RPA at the same structures, 131 barriers of F, Cl, N₂ and the oxide ion differed by 8% in r²SCAN, 4% in HSE06, 5% in DD-PBE0 and 14% in HISS (root mean squares, over their mean of 1.3 eV). These defects' prefactors weren't tested, and nor was the harmonic approximation.", "lab_check": "We know of no measured barrier or rate that is surely this defect's, so these values are unchecked.", "cell": {"atoms": "In28 Ga14 Zn28 O91", "side_Å": 12.71, "film's_density_g/cm³": 6.03}, "site": "cell 2, site 93 (In2GaZn), an O that was chosen at random, apart from its cell's others", "charges": [{"charge": "+1", "start": {"it_is": "a fluoride ion", "its_anions": [{"atom": "F", "its_metals_(and_how_many_O_each_has)": "Zn at 1.92 Å (3 O), In at 2.26 Å (5 O), In at 2.39 Å (5 O)", "Bader_charge_e": -0.79}]}, "search": "18 relaxations at neighbouring places, 20 NEBs and 17 saddles, some of which may be the same", "hops": [{"hop": "F moves to another place", "its_move_Å": 3.71, "its_metals": {"kept": "none", "lost": "In2Zn", "gained": "In3"}, "from_its_site_at_the_start_and_the_end_Å": [0.3, 3.5], "an_O_ends_within_1_Å_of_where_it_was": false, "saddles_on_the_way": 1, "film's_change": {"furthest_move": "F by 3.71 Å", "move_over_0.5_Å": "1 F and 1 O", "bonds_broken": "1 In–O", "bonds_made": "1 Zn–O"}, "saddle": {"its_unstable_mode_moves_most": "F", "its_anions": [{"atom": "F", "its_metals_(and_how_many_O_each_has)": "Zn at 1.92 Å (3 O), Ga at 2.23 Å (4 O)", "Bader_charge_e": -0.8}], "atoms_within_3.5_Å_of_the_moving_F_xyz": "F 0.00 0.00 0.00; Zn 0.34 1.84 0.44; Ga -2.14 -0.29 -0.58; O -1.38 0.50 -2.04; O -1.89 -1.61 0.69; O 1.02 -1.50 1.86; O 1.41 1.90 -1.27; In 2.00 0.03 -1.79; O 0.73 1.54 2.35; In 1.28 -2.70 0.20; Ga 1.78 0.01 2.63; In -0.91 -1.80 2.51; O 2.66 -1.74 -1.00; O -3.21 0.87 0.33; O -0.34 -3.18 -1.21; In -1.07 -1.41 -2.99", "imaginary_wavenumber_cm⁻¹": 119}, "end": {"it_is": "a fluoride ion", "its_anions": [{"atom": "F", "its_metals_(and_how_many_O_each_has)": "In at 2.19 Å (5 O), In at 2.26 Å (5 O), In at 2.48 Å (5 O)", "Bader_charge_e": -0.81}]}, "end_over_the_start_eV": {"r²SCAN": 0.58, "HSE06": 0.6, "DD-PBE0": 0.61, "HISS": 0.65, "HSE06, relaxed": 0.6}, "barrier_eV": {"r²SCAN": 1.97, "HSE06": 1.95, "DD-PBE0": 1.96, "HISS": 2.01, "HSE06, relaxed": 1.95}, "barrier's_range_across_methods": {"eV": 0.06, "percent_of_their_mean": 3}, "zero-point_change_eV": 0.01, "rates": {"100 °C": {"prefactor_THz": 7.0, "log10_of_the_rate_per_second": {"r²SCAN": -13.7, "HSE06": -13.5, "DD-PBE0": -13.6, "HISS": -14.3, "HSE06, relaxed": -13.5}, "range_in_decades": 0.8}, "250 °C": {"prefactor_THz": 7.8, "log10_of_the_rate_per_second": {"r²SCAN": -6.0, "HSE06": -5.9, "DD-PBE0": -6.0, "HISS": -6.5, "HSE06, relaxed": -5.9}, "range_in_decades": 0.6}, "400 °C": {"prefactor_THz": 8.2, "log10_of_the_rate_per_second": {"r²SCAN": -1.8, "HSE06": -1.7, "DD-PBE0": -1.8, "HISS": -2.2, "HSE06, relaxed": -1.7}, "range_in_decades": 0.5}}}], "barriers_of_the_other_hops_that_were_found,_in_r²SCAN_at_the_lower_cutoff_eV": [2.13, 2.47, 2.54], "notes": ["r²SCAN's search also met a minimum 0.16 eV under the start, with the defect 3.0 Å away and 2 of the atoms moved by over 0.5 Å."]}], "note_on_the_runs": "A run of rough relaxations has up to four, with the time of all and the steps of the longest.", "run_times": ["rough r²SCAN relaxations of a search, in our DFT code, 5 runs (161 atoms): 307 to 1,404 s each on 4 vCPUs (AMD EPYC, AMD EPYC 9755, Intel Xeon).", "rough r²SCAN bands, with their saddles and descents, in our DFT code, 20 runs (161 atoms): 206 to 5,145 s each on 4 vCPUs (AMD EPYC, AMD EPYC 9755, Intel Xeon).", "r²SCAN saddle search and single point, in our DFT code (161 atoms): 848 s on 8 vCPUs (Intel Xeon).", "single points in HSE06, DD-PBE0, HISS, with the search for lower states, in our DFT code, 2 runs (161 atoms): 42 s each on one H100.", "HSE06 saddle search and single point, in our DFT code (161 atoms): 28 s on one H100.", "r²SCAN relaxation and single point, in our DFT code (161 atoms): 708 s on 8 vCPUs (Intel Xeon).", "HSE06 relaxation and single point, in our DFT code (161 atoms): 26 s on one H100.", "the whole cell's rough r²SCAN force constants, by finite differences, in our DFT code, 2 runs (161 atoms): 197 to 240 s each on one H100."]}